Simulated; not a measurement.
{"material": "P31c Si₃N₄(10-10) on Pnma CaZrO₃(100)", "family": "junctions of semiconductors and insulators", "design": {"substrate": "CaZrO3", "film": "Si3N4 P31c", "fit": 1}, "method": "One abrupt interface between two stoichiometric slabs in vacuum, at 0 K, with the film strained to the substrate. Indices are on the axes of each space group's standard setting. Each crystal was relaxed beforehand in r²SCAN+rVV10 in VASP. The learned potential PET-MAD ranked its faces and endings, and with D3 chose the arrangement, and but for magnetic metals and some other magnets set the film's thinning and inner displacements and each slab's far face, which DFT holds as they are. r²SCAN+rVV10 in our DFT code (PAW, 480 eV, dipole correction) relaxed up to 6 Å on each side of the interface, and the same atoms of each slab alone, for up to three pairs of endings. The values are those of the pair with the highest work of separation less the cost of its two cuts, which is the potential's less what the bare slabs gain in DFT. Band edges are those of the unstrained bulk crystals in HSE06, plus any spin–orbit shift from r²SCAN in VASP, lined up by the atoms' potentials in each slab's middle, and followed to the interface along any field there.", "check_against_measurements": {"summary": "The valence offsets were compared with published measurements on 103 pairs, whatever face was measured, and the conduction offsets on 40, many of them derived from measured gaps. They were 0.91 and 0.93 eV off (root mean square). Half of the valence offsets were within 0.38 eV, but 19 missed by over 1 eV, and the worst by 3.9 eV. Sorted afterwards, those with a face that is said to be made neutral by a partly filled plane, or with a warning of a field, did no better than predicting no change, and those with a gap of over 6 eV were about 1.2 eV off. The work and the dipole are unchecked. About a fifth of the library was added after this comparison: most of its magnets, ordered alloys and semimetals, every crystal of over 24 atoms, and those with Pr, Nd or a noble gas.", "properties": {"valence offset": {"bar": "missed, with a mean error in a change of 0.92 eV, against a bar of 0.35 and 1.76 for predicting no change", "least_change_taken_as_resolved": "0.95 eV"}, "conduction offset": {"bar": "missed, with a mean error in a change of 0.70 eV, against a bar of 0.35 and 1.42 for predicting no change", "least_change_taken_as_resolved": "0.95 eV"}}}, "warnings": ["Only those faces of Si₃N₄ that have small cells were tried, so it may have one of lower energy.", "Nothing tests how far the two crystals would react in time, or whether this interface could be grown. Other faces, endings or oxygen contents can give very different values."], "caution": "Some of these results are doubtful; see the notes after them.", "substrate": {"formula": "CaZrO3", "space_group": "Pnma", "lattice_lengths_A": [5.766, 7.999, 5.572], "face": "(100)", "cells_in_the_ending": 1, "outer_planes_before_relaxing": "O₂, CaO at 0.9 Å, Zr₂O at 1.2 Å, Ca at 1.5 Å", "on_the_relaxed_bare_face": "each element's outermost atom lies at a depth of 0.0 Å for O, 0.7 Å for Ca and 0.9 Å for Zr", "hse06_gap_eV": 5.63, "r2scan_rvv10_gap_without_spin_orbit_coupling_eV": 4.57, "spin_orbit_coupling_included": true, "bare_ionisation_energy_eV": 7.5, "bare_electron_affinity_eV": 1.86}, "film": {"formula": "Si3N4", "space_group": "P31c", "lattice_lengths_A": [7.744, 7.744, 5.614], "face": "(10-10)", "cells_in_the_ending": 1, "outer_planes_before_relaxing": "N₂, Si₂N at 0.5 Å, Si at 1.1 Å, Si at 1.7 Å (the cut goes through a plane of N₄, and leaves it partly filled, with N₂)", "on_the_relaxed_bare_face": "each element's outermost atom lies at a depth of 0.0 Å for N and 0.7 Å for Si", "note": "The lattice lengths are the unstrained crystal's, and the bare levels the strained film's.", "hse06_gap_eV": 6.14, "r2scan_rvv10_gap_without_spin_orbit_coupling_eV": 5.31, "spin_orbit_coupling_included": false, "bare_ionisation_energy_eV": 9.38, "bare_electron_affinity_eV": 3.24}, "fit": "1 cell of Si₃N₄(10-10) on 1 of CaZrO₃(100), with [0001] along [001], in 44.6 Å² and 154 atoms; the film is strained by +3.3% and −0.7% in the plane and −0.8% along its normal", "values": {"valence_offset_eV": 2.0, "conduction_offset_eV": 2.51, "work_of_separation_J_per_m2": 3.9, "shortest_distance_across_A": 1.63, "interface_dipole_eV": 3.88, "alignment": "staggered (type II), with the lower conduction edge in CaZrO₃ and the higher valence edge in Si₃N₄"}, "standard_errors": {}, "definitions": {"valence_offset_eV": "The film's valence edge less the substrate's.", "conduction_offset_eV": "The film's conduction edge less the substrate's.", "work_of_separation_J_per_m2": "The energy to part the interface into two relaxed slabs, with the film still strained.", "shortest_distance_across_A": "The shortest distance between an atom of the substrate and one of the film.", "interface_dipole_eV": "How far joining raises the film's levels against the substrate's, from where a common vacuum level puts them."}, "search": ["the learned potential PET-MAD, with D3's dispersion, relaxed 32 placings of 2 pairs of endings, and has a work of separation of 3.93 J/m² for this one", "CaZrO₃ ends, before relaxing and in one cell of its face, in O₂, CaO at 0.9 Å, Zr₂O at 1.2 Å, Ca at 1.5 Å", "Si₃N₄ ends, before relaxing and in one cell of its face, in N₂, Si₂N at 0.5 Å, Si at 1.1 Å, Si at 1.7 Å (the cut goes through a plane of N₄, and leaves it partly filled, with N₂)"], "other_endings": ["in the same DFT with Si₃N₄ ending in Si, SiN at 0.7 Å, N₄ at 1.2 Å, Si at 1.7 Å (the cut goes through a plane of Si₂, and leaves it partly filled, with Si), which ranks 0.82 J/m² behind: valence offset +2.18 eV, conduction offset +2.69 eV, dipole +1.38 eV and work of separation 2.57 J/m², with a bare ionisation energy of 6.71 eV for Si₃N₄ and Si–O nearest across (its joined cell's furthest atom, of Ca, moved 1.52 Å; less sure, for states deep in a bare slab's gap and a rearranged joined cell)"], "bonding": "shortest distance across 1.63 Å (Si–O, the film's atom first); contacts within 1.17 times their covalent radii and 0.7 Å of both atoms' shortest: Si–O 6.7 per nm² at 1.63–1.72 Å, N–Zr 6.7 per nm² at 2.07–2.34 Å, N–Ca 4.5 per nm² at 2.26–2.42 Å", "structure": {"cell_A": [[5.572, 0.0, 0.0], [0.0, 7.999, 0.0], [0.0, 0.0, 53.76]], "symbols": "O O Ca O Zr Zr O Ca O O O O Ca O Zr Zr O Ca O O O O Ca O Zr Zr O Ca O O O O Ca O Zr Zr O Ca O O O O Ca O Zr Zr O Ca O O O O Ca O Zr Zr O Ca O O O O Ca O Zr Zr O Ca O O N N N Si Si Si Si N N N N N Si Si Si Si N N N N N Si Si Si Si N N N N N N Si Si Si Si N N N N N Si Si Si Si N N N N N Si Si Si Si N N N N N N Si Si Si Si N N N N N Si Si Si Si N N N N N Si Si Si Si N N N", "substrate_atoms": 70, "positions_from_the_learned_potential_A": [[3.7, 3.87, 7.06], [3.7, 0.14, 7.06], [2.91, 6.0, 7.74], [0.54, 2.0, 7.55], [5.4, 0.1, 7.97], [5.4, 3.9, 7.97], [5.25, 6.0, 8.02], [2.72, 2.01, 8.01], [1.7, 4.42, 9.04], [1.7, 7.57, 9.04], [4.57, 3.58, 9.73], [4.57, 0.41, 9.74], [0.1, 6.0, 10.46], [2.19, 2.0, 10.5], [2.75, 0.0, 10.76], [2.75, 4.0, 10.76], [3.39, 6.0, 10.95], [5.5, 2.0, 11.15], [1.12, 4.47, 11.95], [1.12, 7.53, 11.95], [3.88, 3.55, 12.51], [3.88, 0.45, 12.51], [2.71, 6.0, 13.36], [0.6, 2.0, 13.42], [0.0, 0.0, 13.66], [0.0, 4.0, 13.66], [4.97, 6.0, 13.9], [2.86, 2.0, 13.96], [1.69, 4.45, 14.81], [1.69, 7.54, 14.81], [4.48, 3.55, 15.39], [4.48, 0.45, 15.39], [0.08, 6.0, 16.24], [2.19, 2.0, 16.31], [2.79, 0.0, 16.55], [2.79, 4.0, 16.55], [3.38, 6.0, 16.78], [5.5, 2.0, 16.85], [1.1, 4.45, 17.7], [1.1, 7.54, 17.7], [3.88, 3.55, 18.28], [3.88, 0.45, 18.28], [2.71, 6.0, 19.13], [0.6, 2.0, 19.19], [0.0, 0.0, 19.43], [0.0, 4.0, 19.43], [4.97, 6.0, 19.67], [2.86, 2.0, 19.73], [1.69, 4.45, 20.58], [1.69, 7.54, 20.58], [4.44, 3.56, 21.13], [4.48, 0.48, 21.14], [0.08, 5.97, 22.02], [2.22, 1.98, 22.16], [2.83, 7.96, 22.27], [2.77, 4.01, 22.34], [3.41, 5.98, 22.51], [5.49, 2.11, 22.53], [1.11, 4.48, 23.54], [1.21, 7.45, 23.53], [3.96, 3.61, 23.99], [4.0, 0.29, 23.97], [2.48, 5.94, 24.84], [0.52, 2.02, 24.69], [0.13, 0.15, 25.16], [5.47, 3.94, 25.44], [0.5, 6.05, 26.08], [2.78, 1.89, 25.13], [1.75, 3.6, 26.35], [1.74, 0.38, 26.62], [2.24, 4.03, 46.55], [0.72, 1.52, 46.7], [1.84, 6.85, 46.35], [0.84, 0.05, 46.0], [1.69, 2.62, 46.02], [2.0, 5.38, 45.63], [4.73, 4.45, 44.47], [0.57, 5.29, 44.42], [3.33, 5.37, 44.43], [0.02, 0.08, 44.44], [1.77, 2.33, 44.27], [4.56, 2.85, 43.99], [0.26, 1.65, 43.75], [0.3, 6.71, 43.4], [2.99, 2.7, 43.14], [3.04, 5.74, 42.77], [1.8, 6.91, 42.52], [4.59, 6.38, 42.25], [2.76, 4.12, 42.15], [0.47, 1.3, 42.06], [3.25, 1.41, 42.01], [1.9, 0.41, 41.63], [4.69, 1.46, 41.03], [4.69, 6.43, 40.51], [3.09, 3.89, 40.46], [4.61, 3.03, 40.25], [3.29, 5.56, 39.96], [1.91, 0.08, 39.94], [4.69, 0.09, 39.94], [0.5, 5.57, 39.92], [1.82, 3.03, 39.63], [0.3, 3.89, 39.41], [1.91, 6.43, 39.37], [1.91, 1.45, 38.85], [4.7, 0.4, 38.23], [0.48, 1.4, 37.85], [3.28, 1.32, 37.82], [5.55, 4.11, 37.72], [1.79, 6.37, 37.64], [4.59, 6.91, 37.32], [0.27, 5.71, 37.09], [0.26, 2.72, 36.72], [3.05, 6.72, 36.5], [3.05, 1.71, 36.14], [1.8, 2.91, 35.9], [4.57, 2.36, 35.59], [2.76, 0.12, 35.49], [0.49, 5.32, 35.41], [3.26, 5.41, 35.37], [1.91, 4.41, 34.99], [4.69, 5.46, 34.38], [4.69, 2.43, 33.86], [3.09, 7.89, 33.81], [4.61, 7.03, 33.6], [3.29, 1.56, 33.31], [1.91, 4.08, 33.29], [4.69, 4.09, 33.29], [0.5, 1.57, 33.27], [1.82, 7.03, 32.97], [0.3, 7.89, 32.76], [1.91, 2.43, 32.72], [1.92, 5.45, 32.2], [4.71, 4.41, 31.58], [0.51, 5.4, 31.21], [3.3, 5.35, 31.18], [5.55, 0.09, 31.07], [1.74, 2.4, 31.01], [4.56, 2.9, 30.71], [0.24, 1.71, 30.44], [0.32, 6.7, 30.06], [3.01, 2.72, 29.89], [3.09, 5.72, 29.49], [1.82, 6.89, 29.15], [4.67, 6.22, 28.93], [2.75, 4.12, 28.88], [0.41, 1.33, 28.76], [3.17, 1.36, 28.85], [1.83, 0.45, 28.26], [4.54, 1.35, 27.81], [4.81, 6.37, 27.2], [3.08, 3.9, 27.23], [4.31, 2.73, 26.82], [3.82, 5.22, 26.49], [4.48, 7.98, 26.82]], "relaxed_positions_A": [[3.7, 3.87, 7.06], [3.7, 0.14, 7.06], [2.91, 6.0, 7.74], [0.54, 2.0, 7.55], [5.4, 0.1, 7.97], [5.4, 3.9, 7.97], [5.25, 6.0, 8.02], [2.72, 2.01, 8.01], [1.7, 4.42, 9.04], [1.7, 7.57, 9.04], [4.57, 3.58, 9.73], [4.57, 0.41, 9.74], [0.1, 6.0, 10.46], [2.19, 2.0, 10.5], [2.75, 0.0, 10.76], [2.75, 4.0, 10.76], [3.39, 6.0, 10.95], [5.5, 2.0, 11.15], [1.12, 4.47, 11.95], [1.12, 7.53, 11.95], [3.88, 3.55, 12.51], [3.88, 0.45, 12.51], [2.71, 6.0, 13.36], [0.6, 2.0, 13.42], [0.0, 0.0, 13.66], [0.0, 4.0, 13.66], [4.97, 6.0, 13.9], [2.86, 2.0, 13.96], [1.69, 4.45, 14.81], [1.69, 7.54, 14.81], [4.48, 3.55, 15.39], [4.48, 0.45, 15.39], [0.08, 6.0, 16.24], [2.19, 2.0, 16.31], [2.79, 0.0, 16.55], [2.79, 4.0, 16.55], [3.38, 6.0, 16.78], [5.5, 2.0, 16.85], [1.1, 4.45, 17.7], [1.1, 7.54, 17.7], [3.88, 3.55, 18.28], [3.88, 0.45, 18.28], [2.71, 6.0, 19.13], [0.6, 2.0, 19.19], [0.0, 0.0, 19.43], [0.0, 4.0, 19.43], [4.97, 6.0, 19.67], [2.86, 2.0, 19.73], [1.69, 4.45, 20.58], [1.69, 7.54, 20.58], [4.44, 3.56, 21.12], [4.48, 0.49, 21.13], [0.1, 5.96, 22.02], [2.23, 1.98, 22.16], [2.84, 7.95, 22.27], [2.77, 4.01, 22.34], [3.42, 5.98, 22.51], [5.48, 2.1, 22.54], [1.11, 4.48, 23.54], [1.22, 7.44, 23.53], [3.96, 3.61, 24.0], [4.02, 0.32, 23.96], [2.47, 5.93, 24.84], [0.53, 2.02, 24.71], [0.14, 0.15, 25.16], [5.48, 3.95, 25.45], [0.5, 6.06, 26.08], [2.78, 1.89, 25.13], [1.75, 3.62, 26.34], [1.75, 0.39, 26.63], [2.23, 4.03, 46.57], [0.71, 1.53, 46.72], [1.84, 6.85, 46.37], [0.84, 0.05, 46.02], [1.68, 2.63, 46.04], [2.0, 5.39, 45.65], [4.72, 4.46, 44.49], [0.57, 5.3, 44.44], [3.33, 5.37, 44.45], [0.02, 0.08, 44.46], [1.76, 2.33, 44.29], [4.56, 2.86, 44.0], [0.26, 1.65, 43.77], [0.29, 6.72, 43.42], [2.99, 2.71, 43.16], [3.04, 5.74, 42.79], [1.79, 6.92, 42.54], [4.58, 6.38, 42.27], [2.76, 4.12, 42.17], [0.47, 1.3, 42.08], [3.25, 1.42, 42.03], [1.9, 0.41, 41.65], [4.69, 1.46, 41.05], [4.69, 6.44, 40.53], [3.08, 3.89, 40.48], [4.61, 3.04, 40.27], [3.28, 5.57, 39.98], [1.91, 0.09, 39.96], [4.69, 0.09, 39.96], [0.5, 5.57, 39.94], [1.82, 3.04, 39.65], [0.3, 3.89, 39.43], [1.91, 6.43, 39.39], [1.9, 1.46, 38.87], [4.69, 0.41, 38.25], [0.48, 1.41, 37.87], [3.28, 1.32, 37.84], [5.55, 4.12, 37.74], [1.79, 6.37, 37.66], [4.59, 6.92, 37.34], [0.26, 5.71, 37.1], [0.26, 2.72, 36.74], [3.05, 6.73, 36.52], [3.05, 1.71, 36.16], [1.8, 2.92, 35.92], [4.57, 2.37, 35.61], [2.76, 0.12, 35.51], [0.49, 5.32, 35.43], [3.26, 5.41, 35.39], [1.91, 4.41, 35.01], [4.69, 5.46, 34.4], [4.69, 2.44, 33.88], [3.08, 7.89, 33.83], [4.61, 7.04, 33.62], [3.28, 1.57, 33.33], [1.91, 4.09, 33.31], [4.69, 4.09, 33.31], [0.5, 1.57, 33.29], [1.82, 7.04, 32.99], [0.3, 7.89, 32.78], [1.91, 2.44, 32.74], [1.92, 5.46, 32.22], [4.71, 4.41, 31.6], [0.51, 5.4, 31.22], [3.3, 5.36, 31.19], [5.56, 0.09, 31.08], [1.74, 2.4, 31.02], [4.56, 2.9, 30.72], [0.23, 1.71, 30.45], [0.31, 6.7, 30.07], [3.01, 2.72, 29.91], [3.08, 5.72, 29.5], [1.81, 6.89, 29.15], [4.67, 6.23, 28.94], [2.76, 4.12, 28.89], [0.41, 1.33, 28.77], [3.17, 1.36, 28.86], [1.83, 0.45, 28.28], [4.54, 1.35, 27.81], [4.81, 6.37, 27.21], [3.09, 3.9, 27.23], [4.3, 2.73, 26.82], [3.83, 5.22, 26.5], [4.48, 7.98, 26.82]], "largest_force_eV_per_A": 0.059}, "notes_on_the_results": {"warnings": ["Alone, the slab of Si₃N₄ has states deep in its gap, as a face that isn't fully reconstructed does. Its bare levels, the dipole and the work may therefore be far from a real surface's, and so may the line-up where the crystals hardly bond.", "The joined cell has rearranged, moving an atom of O in CaZrO₃ by 1.3 Å, and another search could end elsewhere."]}, "run_times": ["structure search with the learned potential PET-MAD and D3 (154 atoms): 1,055 s on 16 vCPUs (AMD EPYC).", "r²SCAN+rVV10 potentials and edges of a bulk crystal in our DFT code, 2 runs (20 to 28 atoms): 6 to 8 s each on 16 vCPUs (AMD EPYC).", "HSE06 band edges of a bulk crystal in our DFT code (20 atoms): 22 s on 60 vCPUs (AMD EPYC).", "HSE06 band edges of a bulk crystal in our DFT code (28 atoms): 12 s on 16 vCPUs (AMD EPYC).", "r²SCAN+rVV10 relaxation of a slab in our DFT code, 5 runs (70 to 154 atoms): 47 to 444 s each on 16 vCPUs (Intel Xeon).", "r²SCAN+rVV10 single point of a slab in our DFT code, 5 runs (70 to 154 atoms): 51 to 316 s each on 16 vCPUs (Intel Xeon)."]}